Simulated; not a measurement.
{"material": "Fd-3m LuIr₂(100) on Pnma CaSnO₃(100)", "family": "metals on semiconductors and insulators", "design": {"substrate": "CaSnO3", "film": "LuIr2", "fit": 1}, "method": "One abrupt interface between two stoichiometric slabs in vacuum, at 0 K, with the film strained to the substrate. Indices are on the axes of each space group's standard setting. Each crystal was relaxed beforehand in r²SCAN+rVV10 in VASP. The learned potential PET-MAD ranked its faces and endings, and with D3 chose the arrangement, and but for magnetic metals and some other magnets set the film's thinning and inner displacements and each slab's far face, which DFT holds as they are. r²SCAN+rVV10 in our DFT code (PAW, 480 eV, dipole correction) relaxed up to 6 Å on each side of the interface, and the same atoms of each slab alone, for up to three pairs of endings. The values are those of the pair with the highest work of separation less the cost of its two cuts, which is the potential's less what the bare slabs gain in DFT. Band edges are those of the unstrained bulk crystals in HSE06, plus any spin–orbit shift from r²SCAN in VASP, lined up by the atoms' potentials in each slab's middle, and followed to the interface along any field there.", "check_against_measurements": {"summary": "The barriers were compared with published measurements on 249 pairs, whatever face was measured and with a pair's two barriers related by its measured gap, and were 0.45 eV off for electrons and 0.53 for holes (root mean square), with the largest misses on wide gaps. Their differences between two substrates under one metal beat predicting none, though for electrons only narrowly without the gaps of over 5 eV, but those between two metals on one substrate didn't: they were 0.44 eV off against 0.38, though 70% of those measured at 0.2 eV or more had the right sign. The works were compared with those of 62 pairs, mostly from liquid drops on ceramics or glass and then raised by 28% (the median by which the solid metals' calculated surface energies exceed their liquids' measured surface tensions), and were 0.76 J/m² too high on average, most of all on nitrides, SiC and diamond, and their differences were worse than predicting none (1.04 against 0.54 J/m²). The dipole is unchecked. Where two metals' barriers were calculated to differ by 0.65 eV or more, the measured difference was typically a third of that, so a ranking of metals is the calculation's, and may not hold in real contacts. The 25 electron barriers that were calculated at 0.6 eV or less, with 1.5 eV or more for holes, were 0.5 eV too low on average. About a fifth of the library was added after this comparison: most of its magnets, ordered alloys and semimetals, every crystal of over 24 atoms, and those with Pr, Nd or a noble gas. Eleven electron barriers with those metals, seven of them Cr's, were then 0.77 eV off, or 0.43 without Cr on BN, which was 2.2 eV too low. Three more were stopped unfinished.", "properties": {"electron barrier": {"bar": "missed, with an error in a change of substrate of 0.63 eV, against a bar of 0.40 and 1.31 for predicting no change", "least_change_taken_as_resolved": "0.65 eV"}, "hole barrier": {"bar": "missed, with an error in a change of substrate of 0.80 eV, against a bar of 0.40 and 1.71 for predicting no change", "least_change_taken_as_resolved": "0.8 eV"}}, "failed": {"a barrier's change between two metals on one substrate": "an error of 0.44 eV, against a bar of 0.40 and 0.38 for predicting no change", "work of separation": "an error in a change of 1.04 J/m², against a bar of 0.45 and 0.54 for predicting no change"}}, "known_limit": "Against measurements of liquid metals on crystals with a gap, this method's works of separation did worse than predicting no change. They are those of ideal, clean faces, and can be many times the measured ones, above all on diamond, SiC and nitrides. Where our DFT code holds a lanthanide's 4f shell in the core, it uses pslibrary's PAW files with an added f projector. That projector was set by agreement with VASP, so a repeat in VASP isn't wholly independent.", "warnings": ["The 4f electrons of Lu are held in the core, as for a trivalent atom, by pslibrary's PAW files with an added f projector that was set by agreement with VASP.", "Nothing tests how far the two crystals would react in time, or whether this interface could be grown. Other faces, endings or oxygen contents can give very different values."], "caution": "Some of these results are doubtful; see the notes after them.", "substrate": {"formula": "CaSnO3", "space_group": "Pnma", "lattice_lengths_A": [5.683, 7.885, 5.51], "face": "(100)", "cells_in_the_ending": 1, "outer_planes_before_relaxing": "O₂, CaO at 0.9 Å, Sn₂O at 1.2 Å, Ca at 1.4 Å", "on_the_relaxed_bare_face": "each element's outermost atom lies at a depth of 0.0 Å for O, 0.6 Å for Ca and 1.0 Å for Sn", "hse06_gap_eV": 4.21, "r2scan_rvv10_gap_without_spin_orbit_coupling_eV": 3.25, "spin_orbit_coupling_included": true, "bare_ionisation_energy_eV": 8.12, "bare_electron_affinity_eV": 3.91}, "film": {"formula": "LuIr2", "space_group": "Fd-3m", "lattice_lengths_A": [7.431, 7.431, 7.431], "face": "(100)", "cells_in_the_ending": 1, "outer_planes_before_relaxing": "Lu, Ir₂ at 0.9 Å, Lu at 1.9 Å, Ir₂ at 2.8 Å", "on_the_relaxed_bare_face": "each element's outermost atom lies at a depth of 0.0 Å for Lu and 0.8 Å for Ir", "note": "The lattice lengths are the unstrained crystal's, and the bare levels the strained film's.", "bare_work_function_eV": 3.43}, "fit": "3 cells of LuIr₂(100) on 2 of CaSnO₃(100), with [011] along [001], in 86.9 Å² and 203 atoms; the film is strained by +4.9% and +0.1% in the plane and −2.5% along its normal", "values": {"electron_barrier_eV": 0.57, "hole_barrier_eV": 3.64, "work_of_separation_J_per_m2": 2.86, "shortest_distance_across_A": 2.03, "interface_dipole_eV": -1.05}, "standard_errors": {}, "definitions": {"electron_barrier_eV": "The substrate's conduction edge less the Fermi level.", "hole_barrier_eV": "The Fermi level less the substrate's valence edge.", "work_of_separation_J_per_m2": "The energy to part the interface into two relaxed slabs, with the film still strained.", "shortest_distance_across_A": "The shortest distance between an atom of the substrate and one of the film.", "interface_dipole_eV": "How far joining raises the film's levels against the substrate's, from where a common vacuum level puts them."}, "search": ["the learned potential PET-MAD, with D3's dispersion, relaxed 32 placings of 3 pairs of endings, and has a work of separation of 2.77 J/m² for this one", "CaSnO₃ ends, before relaxing and in one cell of its face, in O₂, CaO at 0.9 Å, Sn₂O at 1.2 Å, Ca at 1.4 Å", "LuIr₂ ends, before relaxing and in one cell of its face, in Lu, Ir₂ at 0.9 Å, Lu at 1.9 Å, Ir₂ at 2.8 Å"], "other_endings": ["in the same DFT with LuIr₂ ending in Ir₂, Lu at 0.9 Å, Ir₂ at 1.9 Å, Lu at 2.8 Å, which ranks 0.35 J/m² behind: electron barrier 1.02 eV, hole barrier 3.18 eV, dipole −0.12 eV and work of separation 2.53 J/m², with a bare work function of 4.82 eV for LuIr₂ and Lu–O nearest across (its joined cell's furthest atom, of O, moved 0.83 Å)", "in the same DFT with LuIr₂ ending in Ir, Lu at 0.9 Å, Ir₂ at 1.9 Å, Lu at 2.8 Å (the cut goes through a plane of Ir₂, and leaves it partly filled, with Ir), which ranks 0.64 J/m² behind: electron barrier 0.58 eV, hole barrier 3.63 eV, dipole −0.41 eV and work of separation 2.37 J/m², with a bare work function of 4.08 eV for LuIr₂ and Ir–O nearest across (its joined cell's furthest atom, of Lu, moved 0.60 Å)"], "bonding": "shortest distance across 2.03 Å (Lu–O, the film's atom first); contacts within 1.17 times their covalent radii and 0.7 Å of both atoms' shortest: Lu–O 15.0 per nm² at 2.03–2.53 Å, Ir–Sn 6.9 per nm² at 2.64–2.99 Å", "structure": {"cell_A": [[5.51, 0.0, 0.0], [0.0, 15.771, 0.0], [0.0, 0.0, 44.8]], "symbols": "O O Ca O Sn Sn O Ca O O O O Ca O Sn Sn O Ca O O O O Ca O Sn Sn O Ca O O O O Ca O Sn Sn O Ca O O O O Ca O Sn Sn O Ca O O O O Ca O Sn Sn O Ca O O O O Ca O Sn Sn O Ca O O O O Ca O Sn Sn O Ca O O O O Ca O Sn Sn O Ca O O O O Ca O Sn Sn O Ca O O O O Ca O Sn Sn O Ca O O O O Ca O Sn Sn O Ca O O O O Ca O Sn Sn O Ca O O O O Ca O Sn Sn O Ca O O Ir Ir Lu Ir Ir Lu Ir Ir Lu Ir Ir Lu Ir Ir Lu Ir Ir Lu Ir Ir Lu Ir Ir Lu Ir Ir Lu Ir Ir Lu Ir Ir Lu Ir Ir Lu Ir Ir Lu Ir Ir Lu Ir Ir Lu Ir Ir Lu Ir Ir Lu Ir Ir Lu Ir Ir Lu Ir Ir Lu Ir Ir Lu", "substrate_atoms": 140, "positions_from_the_learned_potential_A": [[3.82, 3.8, 6.63], [3.82, 0.14, 6.63], [2.99, 5.92, 7.26], [0.67, 1.97, 7.29], [5.47, 0.09, 7.67], [5.47, 3.85, 7.67], [5.25, 5.91, 7.71], [2.87, 1.97, 7.65], [1.73, 4.33, 8.62], [1.73, 7.5, 8.62], [4.53, 3.56, 9.43], [4.53, 0.38, 9.43], [0.1, 5.91, 10.11], [2.2, 1.97, 10.14], [2.76, 0.02, 10.39], [2.76, 3.92, 10.39], [3.31, 5.91, 10.55], [5.47, 1.97, 10.78], [1.11, 4.37, 11.56], [1.12, 7.46, 11.56], [3.84, 3.52, 12.11], [3.84, 0.43, 12.11], [2.68, 5.91, 12.95], [0.57, 1.97, 13.03], [0.0, 0.0, 13.25], [0.0, 3.94, 13.25], [4.94, 5.91, 13.47], [2.83, 1.97, 13.56], [1.67, 4.37, 14.39], [1.67, 7.46, 14.39], [4.42, 3.52, 14.95], [4.42, 0.43, 14.95], [0.08, 5.91, 15.79], [2.19, 1.97, 15.88], [2.76, 0.0, 16.09], [2.76, 3.94, 16.09], [3.32, 5.91, 16.31], [5.43, 1.97, 16.4], [1.09, 4.37, 17.23], [1.09, 7.46, 17.23], [3.84, 3.52, 17.79], [3.84, 0.43, 17.79], [2.68, 5.91, 18.63], [0.57, 1.97, 18.72], [0.0, 0.0, 18.93], [0.0, 3.94, 18.93], [4.94, 5.91, 19.15], [2.83, 1.97, 19.24], [1.67, 4.37, 20.08], [1.67, 7.46, 20.08], [4.49, 3.42, 20.63], [4.42, 0.41, 20.68], [0.24, 5.9, 21.7], [2.24, 2.0, 21.69], [2.71, 15.76, 21.76], [2.87, 3.99, 21.65], [3.48, 5.92, 21.84], [5.44, 1.93, 22.16], [1.47, 4.26, 23.05], [1.45, 7.58, 23.04], [4.18, 3.76, 23.45], [3.78, 0.59, 23.46], [2.73, 5.93, 24.03], [0.5, 1.82, 24.77], [5.19, 15.61, 24.74], [5.2, 3.79, 25.27], [0.39, 5.92, 24.96], [2.56, 2.37, 24.12], [1.56, 3.69, 26.37], [1.53, 8.13, 26.4], [3.82, 11.69, 6.63], [3.82, 8.03, 6.63], [2.99, 13.8, 7.26], [0.67, 9.86, 7.29], [5.47, 7.98, 7.67], [5.47, 11.74, 7.67], [5.25, 13.8, 7.71], [2.87, 9.86, 7.65], [1.73, 12.21, 8.62], [1.73, 15.38, 8.62], [4.53, 11.44, 9.43], [4.53, 8.27, 9.43], [0.1, 13.8, 10.11], [2.2, 9.86, 10.14], [2.76, 7.9, 10.39], [2.76, 11.81, 10.39], [3.31, 13.8, 10.55], [5.47, 9.86, 10.78], [1.11, 12.26, 11.56], [1.12, 15.34, 11.56], [3.84, 11.4, 12.11], [3.84, 8.31, 12.11], [2.68, 13.8, 12.95], [0.57, 9.86, 13.03], [0.0, 7.89, 13.25], [0.0, 11.83, 13.25], [4.94, 13.8, 13.47], [2.83, 9.86, 13.56], [1.67, 12.25, 14.39], [1.67, 15.35, 14.39], [4.42, 11.4, 14.95], [4.42, 8.31, 14.95], [0.08, 13.8, 15.79], [2.19, 9.86, 15.88], [2.76, 7.89, 16.09], [2.76, 11.83, 16.09], [3.32, 13.8, 16.31], [5.43, 9.86, 16.4], [1.09, 12.25, 17.23], [1.09, 15.35, 17.23], [3.84, 11.4, 17.79], [3.84, 8.31, 17.79], [2.68, 13.8, 18.63], [0.57, 9.86, 18.72], [0.0, 7.89, 18.93], [0.0, 11.83, 18.93], [4.94, 13.8, 19.15], [2.83, 9.86, 19.24], [1.67, 12.25, 20.08], [1.67, 15.35, 20.08], [4.43, 11.42, 20.68], [4.48, 8.41, 20.63], [5.5, 13.8, 21.59], [2.24, 9.83, 21.69], [2.86, 7.84, 21.65], [2.72, 11.84, 21.75], [3.17, 13.8, 21.95], [5.45, 9.89, 22.16], [1.06, 12.1, 23.01], [1.05, 15.48, 23.0], [3.8, 11.25, 23.45], [4.15, 8.06, 23.46], [2.42, 13.78, 24.23], [0.48, 9.98, 24.77], [5.18, 8.02, 25.26], [5.2, 11.98, 24.74], [4.76, 13.8, 24.05], [2.56, 9.5, 24.11], [1.54, 12.41, 25.86], [1.5, 15.12, 25.86], [1.38, 2.03, 38.17], [1.38, 15.0, 38.17], [4.14, 3.26, 37.49], [0.0, 0.63, 36.5], [2.76, 0.63, 36.49], [1.38, 3.26, 35.65], [4.14, 15.06, 34.74], [4.14, 1.96, 34.73], [1.39, 0.63, 33.8], [2.76, 3.26, 32.9], [0.0, 3.26, 32.9], [4.14, 0.63, 32.01], [1.4, 1.91, 31.09], [1.39, 15.06, 31.02], [4.14, 3.2, 30.27], [0.04, 0.63, 29.18], [2.87, 0.59, 29.26], [1.39, 3.41, 28.65], [4.2, 15.03, 27.34], [4.12, 2.06, 27.52], [1.42, 1.19, 26.76], [1.38, 12.54, 38.17], [1.38, 9.74, 38.17], [4.14, 13.77, 37.49], [0.0, 11.14, 36.5], [2.76, 11.15, 36.49], [1.38, 13.77, 35.65], [4.14, 9.8, 34.74], [4.14, 12.48, 34.73], [1.39, 11.14, 33.8], [2.76, 13.77, 32.9], [0.0, 13.77, 32.9], [4.14, 11.14, 32.01], [1.36, 12.48, 31.02], [1.41, 9.86, 31.09], [4.17, 13.77, 30.08], [0.01, 11.14, 29.2], [2.86, 11.18, 29.27], [1.41, 13.77, 27.63], [4.09, 9.71, 27.52], [4.21, 12.51, 27.34], [1.38, 10.58, 26.77], [1.38, 7.29, 38.17], [1.38, 4.48, 38.17], [4.14, 8.51, 37.49], [0.0, 5.89, 36.5], [2.76, 5.89, 36.49], [1.38, 8.51, 35.65], [4.14, 4.54, 34.74], [4.14, 7.22, 34.73], [1.39, 5.88, 33.8], [2.76, 8.52, 32.9], [0.0, 8.52, 32.9], [4.14, 5.89, 32.01], [1.35, 7.18, 31.18], [1.35, 4.58, 31.16], [4.16, 8.56, 30.28], [5.48, 5.9, 29.31], [2.83, 5.88, 29.41], [1.41, 8.37, 28.68], [4.09, 4.52, 27.6], [4.08, 7.25, 27.6], [1.36, 5.91, 26.85]], "relaxed_positions_A": [[3.82, 3.8, 6.63], [3.82, 0.14, 6.63], [2.99, 5.92, 7.26], [0.67, 1.97, 7.29], [5.47, 0.09, 7.67], [5.47, 3.85, 7.67], [5.25, 5.91, 7.71], [2.87, 1.97, 7.65], [1.73, 4.33, 8.62], [1.73, 7.5, 8.62], [4.53, 3.56, 9.43], [4.53, 0.38, 9.43], [0.1, 5.91, 10.11], [2.2, 1.97, 10.14], [2.76, 0.02, 10.39], [2.76, 3.92, 10.39], [3.31, 5.91, 10.55], [5.47, 1.97, 10.78], [1.11, 4.37, 11.56], [1.12, 7.46, 11.56], [3.84, 3.52, 12.11], [3.84, 0.43, 12.11], [2.68, 5.91, 12.95], [0.57, 1.97, 13.03], [0.0, 0.0, 13.25], [0.0, 3.94, 13.25], [4.94, 5.91, 13.47], [2.83, 1.97, 13.56], [1.67, 4.37, 14.39], [1.67, 7.46, 14.39], [4.42, 3.52, 14.95], [4.42, 0.43, 14.95], [0.08, 5.91, 15.79], [2.19, 1.97, 15.88], [2.76, 0.0, 16.09], [2.76, 3.94, 16.09], [3.32, 5.91, 16.31], [5.43, 1.97, 16.4], [1.09, 4.37, 17.23], [1.09, 7.46, 17.23], [3.84, 3.52, 17.79], [3.84, 0.43, 17.79], [2.68, 5.91, 18.63], [0.57, 1.97, 18.72], [0.0, 0.0, 18.93], [0.0, 3.94, 18.93], [4.94, 5.91, 19.15], [2.83, 1.97, 19.24], [1.67, 4.37, 20.08], [1.67, 7.46, 20.08], [4.48, 3.4, 20.61], [4.41, 0.42, 20.65], [0.23, 5.91, 21.85], [2.24, 2.01, 21.67], [2.72, 15.76, 21.76], [2.87, 3.98, 21.64], [3.47, 5.91, 21.84], [5.45, 1.89, 22.2], [1.48, 4.25, 23.05], [1.47, 7.58, 23.05], [4.17, 3.76, 23.44], [3.79, 0.6, 23.45], [2.75, 5.92, 24.06], [0.47, 1.8, 24.78], [5.07, 15.6, 24.85], [5.17, 3.77, 25.28], [0.41, 5.92, 24.91], [2.54, 2.35, 24.12], [1.51, 3.69, 26.37], [1.5, 8.14, 26.38], [3.82, 11.69, 6.63], [3.82, 8.03, 6.63], [2.99, 13.8, 7.26], [0.67, 9.86, 7.29], [5.47, 7.98, 7.67], [5.47, 11.74, 7.67], [5.25, 13.8, 7.71], [2.87, 9.86, 7.65], [1.73, 12.21, 8.62], [1.73, 15.38, 8.62], [4.53, 11.44, 9.43], [4.53, 8.27, 9.43], [0.1, 13.8, 10.11], [2.2, 9.86, 10.14], [2.76, 7.9, 10.39], [2.76, 11.81, 10.39], [3.31, 13.8, 10.55], [5.47, 9.86, 10.78], [1.11, 12.26, 11.56], [1.12, 15.34, 11.56], [3.84, 11.4, 12.11], [3.84, 8.31, 12.11], [2.68, 13.8, 12.95], [0.57, 9.86, 13.03], [0.0, 7.89, 13.25], [0.0, 11.83, 13.25], [4.94, 13.8, 13.47], [2.83, 9.86, 13.56], [1.67, 12.25, 14.39], [1.67, 15.35, 14.39], [4.42, 11.4, 14.95], [4.42, 8.31, 14.95], [0.08, 13.8, 15.79], [2.19, 9.86, 15.88], [2.76, 7.89, 16.09], [2.76, 11.83, 16.09], [3.32, 13.8, 16.31], [5.43, 9.86, 16.4], [1.09, 12.25, 17.23], [1.09, 15.35, 17.23], [3.84, 11.4, 17.79], [3.84, 8.31, 17.79], [2.68, 13.8, 18.63], [0.57, 9.86, 18.72], [0.0, 7.89, 18.93], [0.0, 11.83, 18.93], [4.94, 13.8, 19.15], [2.83, 9.86, 19.24], [1.67, 12.25, 20.08], [1.67, 15.35, 20.08], [4.41, 11.41, 20.65], [4.48, 8.43, 20.61], [5.51, 13.8, 21.64], [2.24, 9.82, 21.67], [2.87, 7.85, 21.64], [2.72, 11.84, 21.76], [3.19, 13.8, 21.93], [5.44, 9.93, 22.2], [1.07, 12.1, 22.97], [1.07, 15.49, 22.96], [3.8, 11.23, 23.44], [4.16, 8.07, 23.44], [2.34, 13.8, 24.2], [0.46, 10.01, 24.77], [5.16, 8.04, 25.27], [5.09, 12.01, 24.83], [4.78, 13.8, 24.01], [2.54, 9.49, 24.12], [1.47, 12.43, 25.86], [1.45, 15.14, 25.86], [1.37, 2.04, 38.17], [1.37, 15.01, 38.17], [4.13, 3.27, 37.49], [-0.01, 0.64, 36.49], [2.75, 0.64, 36.48], [1.38, 3.27, 35.65], [4.13, 15.07, 34.74], [4.13, 1.97, 34.73], [1.38, 0.64, 33.79], [2.75, 3.27, 32.9], [-0.0, 3.27, 32.9], [4.13, 0.64, 32.01], [1.4, 1.94, 31.06], [1.35, 15.04, 30.95], [4.11, 3.22, 30.24], [0.01, 0.64, 29.21], [2.84, 0.6, 29.25], [1.35, 3.43, 28.6], [4.15, 15.06, 27.35], [4.08, 2.07, 27.48], [1.4, 1.2, 26.75], [1.37, 12.56, 38.17], [1.37, 9.75, 38.17], [4.13, 13.78, 37.49], [-0.01, 11.16, 36.49], [2.75, 11.16, 36.48], [1.38, 13.78, 35.65], [4.13, 9.81, 34.74], [4.13, 12.49, 34.73], [1.38, 11.15, 33.79], [2.75, 13.78, 32.9], [-0.0, 13.78, 32.9], [4.13, 11.15, 32.01], [1.35, 12.53, 30.95], [1.39, 9.86, 31.07], [4.13, 13.78, 30.08], [0.0, 11.15, 29.21], [2.83, 11.2, 29.25], [1.37, 13.78, 27.6], [4.07, 9.72, 27.5], [4.16, 12.49, 27.34], [1.37, 10.6, 26.75], [1.37, 7.3, 38.17], [1.37, 4.49, 38.17], [4.13, 8.52, 37.49], [-0.01, 5.9, 36.49], [2.75, 5.9, 36.48], [1.38, 8.52, 35.65], [4.13, 4.55, 34.74], [4.13, 7.23, 34.73], [1.38, 5.9, 33.79], [2.75, 8.53, 32.9], [-0.0, 8.53, 32.9], [4.13, 5.9, 32.01], [1.33, 7.21, 31.13], [1.33, 4.58, 31.13], [4.11, 8.57, 30.24], [5.44, 5.9, 29.32], [2.81, 5.9, 29.37], [1.36, 8.38, 28.61], [4.06, 4.54, 27.54], [4.05, 7.25, 27.53], [1.29, 5.91, 26.82]], "largest_force_eV_per_A": 0.027}, "notes_on_the_results": {"warnings": ["The crystals have begun to react or mix, and the values include that. These atoms have lost at least half of their shortest bonds to their own crystal, and are bonded to the other: 2 O of CaSnO₃ (from Ca to Lu)."]}, "run_times": ["structure search with the learned potential PET-MAD and D3 (203 atoms): 487 s on 16 vCPUs (AMD EPYC).", "r²SCAN+rVV10 potentials and edges of a bulk crystal in our DFT code (20 atoms): 6 s on 16 vCPUs (AMD EPYC).", "HSE06 band edges of a bulk crystal in our DFT code (20 atoms): 8 s on 60 vCPUs (AMD EPYC).", "r²SCAN+rVV10 relaxation of a slab in our DFT code, 10 runs (63 to 203 atoms): 437 to 11,024 s each on 16 vCPUs (AMD EPYC, Intel Xeon).", "r²SCAN+rVV10 single point of a slab in our DFT code, 3 runs (203 atoms): 439 to 1,045 s each on 60 vCPUs (AMD EPYC).", "r²SCAN+rVV10 relaxation of a slab in our DFT code (140 atoms): 173 s on 16 vCPUs (AMD EPYC).", "r²SCAN+rVV10 single point of a slab in our DFT code (140 atoms): 136 s on 16 vCPUs (AMD EPYC).", "r²SCAN+rVV10 single point of a slab in our DFT code, 3 runs (63 atoms): 218 to 239 s each on 16 vCPUs (AMD EPYC, Intel Xeon)."]}